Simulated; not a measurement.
{"material": "P-3m1 GeSb₄Te₇(0001) on P6₃mc CdSe(10-10)", "family": "junctions of semiconductors and insulators", "design": {"substrate": "CdSe", "film": "GeSb4Te7", "fit": 1}, "method": "Our DFT code. r²SCAN+rVV10 with PAW at 480 eV and a dipole correction, on two stoichiometric slabs that meet at one interface, in vacuum. A metal's slab is about 12 Å thick, and another's about 18 to 22 Å, or less in the densest crystals. The learned potential PET-MAD, with D3, thins the strained film, relaxes each slab's far face, and searches the placings of a few stored endings. It moves a magnetic metal, and some other magnets, only as a whole, and those thin as a usual metal does. For up to three pairs of endings, DFT then relaxes up to 6 Å on each side of the interface, with the rest of the film rigid, and the same atoms of each slab alone. The values are those of the pair with the highest work of separation less the cost of its two cuts, which is the potential's less what the bare slabs gain in DFT. Band edges are the unstrained bulk crystals' in HSE06, plus spin–orbit shifts from r²SCAN in VASP where an element is as heavy as Cu (in a magnet, only with Se, Br, Te or I). They are lined up by the atoms' potentials in each slab's middle, and followed to the interface along any field there. Where a metal's carriers enter r²SCAN's own bands, they are read just behind the relaxed atoms. The crystals were relaxed once beforehand in VASP's r²SCAN+rVV10, and PET-MAD ranked their faces.", "check_against_measurements": {"summary": "The valence offsets were compared with published measurements on 103 pairs, whatever face was measured, and the conduction offsets on 40, many of them derived from measured gaps. They were 0.91 and 0.93 eV off (root mean square). Half of the valence offsets were within 0.38 eV, but 19 missed by over 1 eV, and the worst by 3.9 eV. Sorted afterwards, those with a face that is said to be made neutral by a partly filled plane, or with a warning of a field, did no better than predicting no change, and those with a gap of over 6 eV were about 1.2 eV off. The work and the dipole are unchecked. About a fifth of the library was added after this comparison: most of its magnets, ordered alloys and semimetals, every crystal of over 24 atoms, and those with Pr, Nd or a noble gas.", "properties": {"valence offset": {"bar": "missed, with a mean error in a change of 0.92 eV, against a bar of 0.35 and 1.76 for predicting no change", "least_change_taken_as_resolved": "0.95 eV"}, "conduction offset": {"bar": "missed, with a mean error in a change of 0.70 eV, against a bar of 0.35 and 1.42 for predicting no change", "least_change_taken_as_resolved": "0.95 eV"}}}, "no_result": "The band edges of bulk GeSb₄Te₇ couldn't be calculated, so no DFT was run on the interface. The electrons did not reach self-consistency.", "run_times": ["structure search with the learned potential PET-MAD and D3 (48 atoms): 78 s on 16 vCPUs (AMD EPYC).", "r²SCAN+rVV10 potentials and edges of a bulk crystal in our DFT code, 2 runs (4 to 12 atoms): 6 to 17 s each on 16 vCPUs (AMD EPYC).", "HSE06 band edges of a bulk crystal in our DFT code, 2 runs (4 to 12 atoms): 26 to 36 s each on 16 vCPUs (AMD EPYC, Intel Xeon)."]}